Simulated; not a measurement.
{"formula": "HfRh4Si2", "space_group": "Pnma", "property": "plasma frequency and Fermi velocity", "method": {"name": "r²SCAN", "program": "The DFT code and BoltzTraP2 26.3.1", "known_error": "In our tests on 28 metals, its plasma frequencies missed the measured ones by 13% in the median and were mostly too high, most of all in the magnets Fe and FeSn, at 1.7 and 2.6 times the measured."}, "notes": ["BoltzTraP2 interpolated the bands from 1632 irreducible k-points. The sums over the Fermi surface are at 300 K, without spin–orbit coupling. The plasma frequency is Drude's, unscreened. All electrons are taken to have one mean free path λ, which isn't calculated. Correlations that make electrons heavier are left out."], "structure": {"cell": {"a": 11.107, "b": 4.039, "c": 8.814}, "sites": [["Hf", "4c", 0.1757, 0.25, 0.1432], ["Rh", "4c", 0.1587, 0.25, 0.491], ["Rh", "4c", 0.2366, 0.25, 0.8044], ["Rh", "4c", 0.4401, 0.25, 0.1716], ["Rh", "4c", 0.4994, 0.25, 0.6144], ["Si", "4c", 0.3611, 0.25, 0.4141], ["Si", "4c", 0.443, 0.25, 0.8829]], "relaxed_in": "r²SCAN", "starting_structure": "a guess, made by putting other elements into another crystal's structure, and relaxing or resizing it with learned potentials"}, "values": {"plasma_frequency_eV": 1.98, "rms_fermi_velocity_1e5_m_per_s": 2.12, "resistivity_times_mean_free_path_1e-16_ohm_m2": 28.7, "lowest_plasma_frequency_eV": 1.23, "highest_plasma_frequency_eV": 2.59, "resistivity_times_mean_free_path_along_best_axis_1e-16_ohm_m2": 17.9, "resistivity_times_mean_free_path_along_worst_axis_1e-16_ohm_m2": 66.0}, "ground_state": {"method": "r²SCAN", "program": "dft", "energy_above_hull_meV_per_atom": 0, "magnetic_order": "none"}, "notes_on_the_results": {"notes": ["The plasma frequency is 2.59 eV along a, 1.89 along b and 1.23 along c, with a root mean square of 1.98. On their own k-mesh, these sums have 0.47 states per eV and atom at the Fermi level.", "The resistivity times λ is 17.9 × 10⁻¹⁶ Ω m² along a, 29.7 along b and 66.0 along c, with a harmonic mean of 28.7."]}, "run_times": {"this_property": ["r²SCAN single point with band energies, 13 runs (28 atoms, 120 k-points): from 27 s (bands at 46 k-points) to 4.4 min (bands at 408 k-points) on 16 vCPUs, summing to 29 min.", "BoltzTraP2, band interpolation and Boltzmann transport, 5 runs (28 atoms): from 2 s (9 bands, 46 irreducible k-points) to 14 s (10 bands, 1,632 irreducible k-points) on 4 vCPUs (AMD EPYC), summing to 26 s.", "Together these used 7.7 vCPU-hours."]}}